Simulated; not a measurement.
{"material": "Fm-3m YH₂(111) on R-3c AlF₃(0001)", "family": "metals on semiconductors and insulators", "design": {"substrate": "AlF3", "film": "YH2", "fit": 1}, "method": "One abrupt interface between two stoichiometric slabs in vacuum, at 0 K, with the film strained to the substrate. Indices are on the axes of each space group's standard setting. Each crystal was relaxed beforehand in r²SCAN+rVV10 in VASP. The learned potential PET-MAD ranked its faces and endings, and with D3 chose the arrangement, and but for magnetic metals and some other magnets set the film's thinning and inner displacements and each slab's far face, which DFT holds as they are. r²SCAN+rVV10 in our DFT code (PAW, 480 eV, dipole correction) relaxed up to 6 Å on each side of the interface, and the same atoms of each slab alone, for up to three pairs of endings. The values are those of the pair with the highest work of separation less the cost of its two cuts, which is the potential's less what the bare slabs gain in DFT. Band edges are those of the unstrained bulk crystals in HSE06, plus any spin–orbit shift from r²SCAN in VASP, lined up by the atoms' potentials in each slab's middle, and followed to the interface along any field there.", "check_against_measurements": {"summary": "The barriers were compared with published measurements on 249 pairs, whatever face was measured and with a pair's two barriers related by its measured gap, and were 0.45 eV off for electrons and 0.53 for holes (root mean square), with the largest misses on wide gaps. Their differences between two substrates under one metal beat predicting none, though for electrons only narrowly without the gaps of over 5 eV, but those between two metals on one substrate didn't: they were 0.44 eV off against 0.38, though 70% of those measured at 0.2 eV or more had the right sign. The works were compared with those of 62 pairs, mostly from liquid drops on ceramics or glass and then raised by 28% (the median by which the solid metals' calculated surface energies exceed their liquids' measured surface tensions), and were 0.76 J/m² too high on average, most of all on nitrides, SiC and diamond, and their differences were worse than predicting none (1.04 against 0.54 J/m²). The dipole is unchecked. Where two metals' barriers were calculated to differ by 0.65 eV or more, the measured difference was typically a third of that, so a ranking of metals is the calculation's, and may not hold in real contacts. The 25 electron barriers that were calculated at 0.6 eV or less, with 1.5 eV or more for holes, were 0.5 eV too low on average. About a fifth of the library was added after this comparison: most of its magnets, ordered alloys and semimetals, every crystal of over 24 atoms, and those with Pr, Nd or a noble gas. Eleven electron barriers with those metals, seven of them Cr's, were then 0.77 eV off, or 0.43 without Cr on BN, which was 2.2 eV too low. Three more were stopped unfinished.", "properties": {"electron barrier": {"bar": "missed, with an error in a change of substrate of 0.63 eV, against a bar of 0.40 and 1.31 for predicting no change", "least_change_taken_as_resolved": "0.65 eV"}, "hole barrier": {"bar": "missed, with an error in a change of substrate of 0.80 eV, against a bar of 0.40 and 1.71 for predicting no change", "least_change_taken_as_resolved": "0.8 eV"}}, "failed": {"a barrier's change between two metals on one substrate": "an error of 0.44 eV, against a bar of 0.40 and 0.38 for predicting no change", "work of separation": "an error in a change of 1.04 J/m², against a bar of 0.45 and 0.54 for predicting no change"}}, "known_limit": "Against measurements of liquid metals on crystals with a gap, this method's works of separation did worse than predicting no change. They are those of ideal, clean faces, and can be many times the measured ones, above all on diamond, SiC and nitrides. Our DFT code often warns that a k-mesh, which is shifted off Γ, lacks the crystal's symmetry. For 107 bulk crystals with that warning, the HSE06 gaps were within 0.1 eV of VASP's. Its effect on the slabs is untested.", "warnings": ["Nothing tests how far the two crystals would react in time, or whether this interface could be grown. Other faces, endings or oxygen contents can give very different values."], "caution": "Some of these results are doubtful; see the notes after them.", "substrate": {"formula": "AlF3", "space_group": "R-3c", "lattice_lengths_A": [4.795, 4.795, 12.48], "face": "(0001)", "cells_in_the_ending": 2, "outer_planes_before_relaxing": "F₃, Al₂ at 1.0 Å, F₆ at 2.1 Å", "on_the_relaxed_bare_face": "each element's outermost atom lies at a depth of 0.0 Å for F and 1.4 Å for Al", "hse06_gap_eV": 10.75, "r2scan_rvv10_gap_without_spin_orbit_coupling_eV": 9.22, "spin_orbit_coupling_included": false, "bare_ionisation_energy_eV": 14.47, "bare_electron_affinity_eV": 3.72}, "film": {"formula": "YH2", "space_group": "Fm-3m", "lattice_lengths_A": [5.192, 5.192, 5.192], "face": "(111)", "cells_in_the_ending": 1, "outer_planes_before_relaxing": "H, Y at 0.7 Å, H at 1.5 Å, H at 3.0 Å", "on_the_relaxed_bare_face": "each element's outermost atom lies at a depth of 0.0 Å for H and 1.0 Å for Y", "note": "The lattice lengths are the unstrained crystal's, and the bare levels the strained film's.", "bare_work_function_eV": 2.96}, "fit": "7 cells of YH₂(111) on 4 of AlF₃(0001), with [3-1-2] along [1-210], in 79.7 Å² and 228 atoms; the film is strained by −1.3% and −1.3% in the plane and +0.5% along its normal", "values": {"electron_barrier_eV": 2.63, "hole_barrier_eV": 8.11, "work_of_separation_J_per_m2": 1.09, "shortest_distance_across_A": 2.24, "interface_dipole_eV": -3.4}, "standard_errors": {}, "definitions": {"electron_barrier_eV": "The substrate's conduction edge less the Fermi level.", "hole_barrier_eV": "The Fermi level less the substrate's valence edge.", "work_of_separation_J_per_m2": "The energy to part the interface into two relaxed slabs, with the film still strained.", "shortest_distance_across_A": "The shortest distance between an atom of the substrate and one of the film.", "interface_dipole_eV": "How far joining raises the film's levels against the substrate's, from where a common vacuum level puts them."}, "search": ["the learned potential PET-MAD, with D3's dispersion, relaxed 64 placings of 2 pairs of endings, and has a work of separation of 1.34 J/m² for this one", "AlF₃(0001) is made neutral by a partly filled outer plane, and ends, before relaxing and in 2 cells of its face, in F₃, Al₂ at 1.0 Å, F₆ at 2.1 Å", "YH₂ ends, before relaxing and in one cell of its face, in H, Y at 0.7 Å, H at 1.5 Å, H at 3.0 Å"], "other_endings": ["in the same DFT with AlF₃ ending in F, Al at 1.0 Å, F₅ at 2.1 Å, which ranks 0.56 J/m² behind: electron barrier 1.50 eV, hole barrier 9.24 eV, dipole −1.47 eV and work of separation 0.48 J/m², with a bare ionisation energy of 13.67 eV for AlF₃ and Y–F nearest across (its joined cell's furthest atom, of F, moved 2.37 Å; less sure, for a rearranged joined cell, a rearranged bare slab and the start of a reaction or of mixing)"], "bonding": "shortest distance across 2.24 Å (Y–F, the film's atom first); contacts within 1.17 times their covalent radii and 0.7 Å of both atoms' shortest: Y–F 12.6 per nm² at 2.24–2.88 Å, Y–Al 1.3 per nm² at 3.35 Å", "structure": {"cell_A": [[-9.59, 0.0, 0.0], [4.795, -8.305, 0.0], [0.0, 0.0, 44.8]], "symbols": "F F F Al Al F F F F F F Al Al F F F F F F Al Al F F F F F F Al Al F F F F F F Al Al F F F F F F Al Al F F F F F F Al Al F F F F F F Al Al F F F F F F Al Al F F F F F F Al Al F F F F F F Al Al F F F F F F Al Al F F F F F F Al Al F F F F F F Al Al F F F F F F Al Al F F F F F F Al Al F F F F F F Al Al F F F F F F Al Al F F F H Y H H Y H H Y H H Y H H Y H H Y H H Y H H Y H H Y H H Y H H Y H H Y H H Y H H Y H H Y H H Y H H Y H H Y H H Y H H Y H H Y H H Y H H Y H H Y H H Y H H Y H H Y H H Y H", "substrate_atoms": 144, "positions_from_the_learned_potential_A": [[-4.76, -2.75, 6.84], [-1.06, -4.08, 7.44], [0.32, -1.86, 7.05], [-4.78, -2.74, 8.45], [-0.17, -2.9, 8.23], [-1.51, -2.47, 9.34], [0.56, -4.13, 9.37], [-1.46, -5.79, 9.4], [-3.9, -6.66, 9.26], [-4.33, -4.22, 9.25], [0.88, -1.7, 9.43], [-2.36, -1.34, 10.41], [-4.87, -5.57, 10.38], [-0.95, -4.41, 11.45], [-2.9, -2.76, 11.42], [-0.93, -1.12, 11.46], [-5.74, -4.39, 11.43], [-5.27, -6.93, 11.46], [-3.38, -5.26, 11.39], [-2.41, -4.15, 12.47], [-9.58, -0.0, 12.5], [0.96, -3.88, 13.53], [0.48, -1.38, 13.53], [-1.44, -3.04, 13.53], [-3.84, -3.88, 13.53], [-1.91, -5.54, 13.53], [-3.84, -7.19, 13.53], [0.0, -2.77, 14.57], [-4.8, -2.77, 14.57], [-0.96, -1.66, 15.61], [-0.48, -4.15, 15.61], [1.44, -2.5, 15.61], [-3.35, -5.81, 15.61], [-5.28, -4.15, 15.61], [-3.35, -2.5, 15.61], [-2.4, -1.38, 16.65], [-4.8, -5.54, 16.65], [-6.24, -5.26, 17.69], [-4.31, -6.92, 17.69], [0.96, -4.43, 17.69], [-1.44, -5.26, 17.69], [-1.91, -2.77, 17.69], [-3.84, -4.43, 17.69], [0.0, -0.0, 18.73], [-2.4, -4.15, 18.73], [1.44, -3.04, 19.77], [-0.48, -1.38, 19.77], [-5.75, -3.88, 19.77], [-3.35, -3.04, 19.77], [-2.88, -5.54, 19.77], [-0.96, -3.88, 19.77], [0.0, -2.77, 20.77], [-4.8, -2.76, 20.78], [-3.86, -6.66, 21.84], [-4.33, -4.14, 21.86], [0.93, -1.68, 21.86], [-1.45, -2.55, 21.86], [0.52, -4.13, 21.9], [-1.44, -5.77, 21.84], [-4.82, -5.54, 22.87], [-2.37, -1.36, 22.8], [-5.73, -4.44, 23.99], [-5.21, -6.89, 24.03], [-3.31, -5.26, 23.83], [-0.94, -4.47, 24.02], [-3.07, -2.71, 23.83], [-0.95, -1.2, 23.94], [2.39, -4.18, 25.12], [-2.46, -4.05, 24.78], [-3.18, -4.85, 26.2], [0.78, -3.88, 26.2], [-1.73, -2.92, 25.88], [-2.36, -6.9, 6.84], [1.33, -8.23, 7.44], [2.72, -6.01, 7.05], [-2.38, -6.89, 8.45], [2.22, -7.05, 8.23], [0.88, -6.62, 9.34], [2.95, -8.28, 9.37], [-3.86, -1.64, 9.4], [-6.3, -2.5, 9.26], [-6.73, -0.06, 9.25], [3.28, -5.86, 9.43], [0.04, -5.49, 10.41], [-7.27, -1.41, 10.38], [-3.35, -0.26, 11.45], [-0.5, -6.91, 11.42], [1.46, -5.27, 11.46], [-8.13, -0.23, 11.43], [-7.67, -2.78, 11.46], [-5.78, -1.11, 11.39], [-0.01, -8.3, 12.47], [-7.18, -4.15, 12.5], [3.35, -8.03, 13.53], [2.88, -5.54, 13.53], [0.96, -7.19, 13.53], [-1.44, -8.03, 13.53], [-4.31, -1.38, 13.53], [-6.24, -3.04, 13.53], [2.4, -6.92, 14.57], [-2.4, -6.92, 14.57], [1.44, -5.81, 15.61], [-2.88, -0.0, 15.61], [3.84, -6.65, 15.61], [-5.75, -1.66, 15.61], [-7.68, -0.0, 15.61], [-0.96, -6.65, 15.61], [-0.0, -5.54, 16.65], [-7.19, -1.38, 16.65], [-8.63, -1.11, 17.69], [-6.71, -2.77, 17.69], [-1.44, -0.27, 17.69], [-3.84, -1.11, 17.69], [0.48, -6.92, 17.69], [-6.24, -0.27, 17.69], [2.4, -4.15, 18.73], [-4.8, -0.0, 18.73], [3.84, -7.19, 19.77], [1.91, -5.54, 19.77], [-3.35, -8.03, 19.77], [-0.96, -7.19, 19.77], [-5.28, -1.38, 19.77], [1.44, -8.03, 19.77], [2.41, -6.92, 20.77], [-2.4, -6.92, 20.79], [-6.22, -2.49, 21.91], [-6.71, -0.0, 21.88], [3.32, -5.81, 21.89], [0.98, -6.65, 21.86], [2.97, -8.3, 21.81], [-3.84, -1.6, 21.81], [-7.23, -1.4, 22.89], [0.02, -5.53, 22.86], [-8.19, -0.29, 23.91], [-7.67, -2.78, 24.05], [-5.83, -1.09, 24.05], [-3.28, -0.13, 23.81], [-0.55, -6.94, 23.84], [1.41, -5.34, 24.08], [-0.05, -0.05, 25.02], [0.09, -8.28, 24.78], [-4.18, -1.21, 25.89], [3.16, -8.08, 25.85], [-0.21, -7.23, 26.18], [-2.59, -1.33, 37.96], [-1.91, -3.32, 37.01], [-0.54, -1.74, 36.32], [-1.91, -3.32, 34.82], [-0.54, -1.74, 34.03], [-2.59, -1.34, 33.27], [-0.52, -1.74, 31.77], [-2.59, -1.35, 31.07], [-1.91, -3.32, 30.27], [-2.6, -1.36, 28.81], [-1.93, -3.35, 28.05], [-0.55, -1.77, 27.75], [-8.76, -0.15, 37.96], [-8.07, -2.13, 37.01], [-6.71, -0.55, 36.32], [-8.07, -2.13, 34.82], [-6.7, -0.55, 34.03], [-8.76, -0.16, 33.27], [-6.69, -0.54, 31.77], [-8.73, -0.17, 31.01], [-8.08, -2.14, 30.14], [-8.68, -0.17, 28.77], [-8.07, -2.16, 27.83], [-6.67, -0.58, 27.29], [2.89, -6.08, 37.96], [3.57, -8.06, 37.01], [-4.65, -6.48, 36.32], [3.57, -8.07, 34.82], [-4.65, -6.49, 34.03], [2.89, -6.09, 33.27], [-4.64, -6.5, 31.77], [2.9, -6.1, 31.04], [3.58, -8.08, 30.25], [2.94, -6.11, 28.8], [3.65, -8.07, 28.01], [-4.67, -6.45, 27.46], [-0.54, -7.27, 37.96], [-4.65, -0.94, 37.01], [1.51, -7.67, 36.32], [-4.65, -0.95, 34.82], [1.52, -7.67, 34.03], [-0.54, -7.28, 33.27], [1.51, -7.66, 31.77], [-0.55, -7.25, 31.02], [-4.64, -0.93, 30.26], [-0.58, -7.23, 28.77], [-4.65, -0.91, 28.05], [1.57, -7.64, 27.85], [-3.28, -4.89, 37.96], [-2.59, -6.88, 37.01], [-1.23, -5.3, 36.32], [-2.59, -6.88, 34.82], [-1.22, -5.3, 34.03], [-3.28, -4.9, 33.27], [-1.22, -5.29, 31.77], [-3.29, -4.92, 31.03], [-2.6, -6.88, 30.14], [-3.28, -4.95, 28.8], [-2.63, -6.9, 27.84], [-1.19, -5.3, 27.55], [-6.02, -2.52, 37.96], [-5.33, -4.5, 37.01], [-3.97, -2.92, 36.32], [-5.33, -4.51, 34.82], [-3.96, -2.93, 34.03], [-6.02, -2.53, 33.27], [-3.97, -2.93, 31.78], [-6.02, -2.52, 31.03], [-5.36, -4.49, 30.21], [-6.01, -2.45, 28.77], [-5.35, -4.5, 27.98], [-3.97, -2.9, 27.67], [0.15, -3.71, 37.96], [0.83, -5.69, 37.01], [2.2, -4.11, 36.32], [0.83, -5.69, 34.82], [2.2, -4.11, 34.03], [0.15, -3.72, 33.27], [2.21, -4.11, 31.75], [0.15, -3.72, 31.03], [0.86, -5.68, 30.15], [0.09, -3.74, 28.8], [0.89, -5.64, 27.9], [2.21, -4.08, 28.47]], "relaxed_positions_A": [[-4.76, -2.75, 6.84], [-1.06, -4.08, 7.44], [0.32, -1.86, 7.05], [-4.78, -2.74, 8.45], [-0.17, -2.9, 8.23], [-1.51, -2.47, 9.34], [0.56, -4.13, 9.37], [-1.46, -5.79, 9.4], [-3.9, -6.66, 9.26], [-4.33, -4.22, 9.25], [0.88, -1.7, 9.43], [-2.36, -1.34, 10.41], [-4.87, -5.57, 10.38], [-0.95, -4.41, 11.45], [-2.9, -2.76, 11.42], [-0.93, -1.12, 11.46], [-5.74, -4.39, 11.43], [-5.27, -6.93, 11.46], [-3.38, -5.26, 11.39], [-2.41, -4.15, 12.47], [-9.58, -0.0, 12.5], [0.96, -3.88, 13.53], [0.48, -1.38, 13.53], [-1.44, -3.04, 13.53], [-3.84, -3.88, 13.53], [-1.91, -5.54, 13.53], [-3.84, -7.19, 13.53], [0.0, -2.77, 14.57], [-4.8, -2.77, 14.57], [-0.96, -1.66, 15.61], [-0.48, -4.15, 15.61], [1.44, -2.5, 15.61], [-3.35, -5.81, 15.61], [-5.28, -4.15, 15.61], [-3.35, -2.5, 15.61], [-2.4, -1.38, 16.65], [-4.8, -5.54, 16.65], [-6.24, -5.26, 17.69], [-4.31, -6.92, 17.69], [0.96, -4.43, 17.69], [-1.44, -5.26, 17.69], [-1.91, -2.77, 17.69], [-3.84, -4.43, 17.69], [0.0, 0.0, 18.73], [-2.4, -4.15, 18.73], [1.44, -3.04, 19.77], [-0.48, -1.38, 19.77], [-5.75, -3.88, 19.77], [-3.35, -3.04, 19.77], [-2.88, -5.54, 19.77], [-0.96, -3.88, 19.77], [0.0, -2.77, 20.81], [-4.8, -2.76, 20.82], [-3.87, -6.66, 21.83], [-4.35, -4.15, 21.84], [0.94, -1.68, 21.87], [-1.45, -2.53, 21.85], [0.51, -4.14, 21.89], [-1.43, -5.77, 21.82], [-4.82, -5.55, 22.9], [-2.36, -1.36, 22.85], [-5.73, -4.45, 23.98], [-5.18, -6.92, 24.01], [-3.29, -5.25, 23.79], [-0.96, -4.49, 24.01], [-3.05, -2.74, 23.84], [-0.94, -1.2, 23.93], [2.42, -4.18, 25.19], [-2.47, -4.08, 24.81], [-3.2, -4.92, 26.17], [0.83, -3.87, 26.2], [-1.74, -2.98, 25.89], [-2.36, -6.9, 6.84], [1.33, -8.23, 7.44], [2.72, -6.01, 7.05], [-2.38, -6.89, 8.45], [2.22, -7.05, 8.23], [0.88, -6.62, 9.34], [2.95, -8.28, 9.37], [-3.86, -1.64, 9.4], [-6.3, -2.5, 9.26], [-6.73, -0.06, 9.25], [3.28, -5.86, 9.43], [0.04, -5.49, 10.41], [-7.27, -1.41, 10.38], [-3.35, -0.26, 11.45], [-0.5, -6.91, 11.42], [1.46, -5.27, 11.46], [-8.13, -0.23, 11.43], [-7.67, -2.78, 11.46], [-5.78, -1.11, 11.39], [-0.01, -8.3, 12.47], [-7.18, -4.15, 12.5], [3.35, -8.03, 13.53], [2.88, -5.54, 13.53], [0.96, -7.19, 13.53], [-1.44, -8.03, 13.53], [-4.31, -1.38, 13.53], [-6.24, -3.04, 13.53], [2.4, -6.92, 14.57], [-2.4, -6.92, 14.57], [1.44, -5.81, 15.61], [-2.88, 0.0, 15.61], [3.84, -6.65, 15.61], [-5.75, -1.66, 15.61], [-7.68, 0.0, 15.61], [-0.96, -6.65, 15.61], [0.0, -5.54, 16.65], [-7.19, -1.38, 16.65], [-8.63, -1.11, 17.69], [-6.71, -2.77, 17.69], [-1.44, -0.27, 17.69], [-3.84, -1.11, 17.69], [0.48, -6.92, 17.69], [-6.24, -0.27, 17.69], [2.4, -4.15, 18.73], [-4.8, 0.0, 18.73], [3.84, -7.19, 19.77], [1.91, -5.54, 19.77], [-3.35, -8.03, 19.77], [-0.96, -7.19, 19.77], [-5.28, -1.38, 19.77], [1.44, -8.03, 19.77], [2.41, -6.92, 20.8], [-2.4, -6.92, 20.82], [-6.23, -2.48, 21.9], [-6.73, -0.01, 21.87], [3.34, -5.82, 21.86], [0.98, -6.63, 21.84], [2.95, -8.32, 21.8], [-3.82, -1.62, 21.81], [-7.23, -1.4, 22.95], [0.03, -5.52, 22.89], [-8.17, -0.29, 23.97], [-7.64, -2.78, 24.07], [-5.8, -1.07, 24.01], [-3.3, -0.13, 23.79], [-0.55, -6.95, 23.8], [1.4, -5.3, 24.06], [-0.06, -0.05, 25.1], [0.1, -8.26, 24.81], [-4.17, -1.17, 25.9], [3.11, -8.07, 25.82], [-0.16, -7.15, 26.14], [-2.61, -1.32, 37.93], [-1.92, -3.31, 36.98], [-0.56, -1.73, 36.29], [-1.92, -3.31, 34.79], [-0.55, -1.73, 34.0], [-2.61, -1.34, 33.24], [-0.54, -1.75, 31.77], [-2.61, -1.35, 31.06], [-1.93, -3.33, 30.29], [-2.61, -1.34, 28.8], [-1.95, -3.33, 28.09], [-0.59, -1.75, 27.59], [-8.77, -0.14, 37.93], [-8.09, -2.12, 36.98], [-6.72, -0.54, 36.29], [-8.09, -2.12, 34.79], [-6.72, -0.55, 34.0], [-8.77, -0.15, 33.24], [-6.72, -0.53, 31.77], [-8.75, -0.18, 30.98], [-8.09, -2.16, 30.13], [-8.72, -0.19, 28.75], [-8.11, -2.14, 27.87], [-6.68, -0.58, 27.23], [2.87, -6.07, 37.93], [3.56, -8.05, 36.98], [-4.67, -6.47, 36.29], [3.56, -8.06, 34.79], [-4.66, -6.48, 34.0], [2.87, -6.08, 33.24], [-4.65, -6.51, 31.77], [2.88, -6.11, 31.04], [3.55, -8.09, 30.24], [2.89, -6.12, 28.75], [3.62, -8.06, 28.0], [-4.72, -6.47, 27.36], [-0.55, -7.26, 37.93], [-4.66, -0.94, 36.98], [1.5, -7.66, 36.29], [-4.66, -0.94, 34.79], [1.5, -7.66, 34.0], [-0.55, -7.27, 33.24], [1.49, -7.67, 31.75], [-0.57, -7.25, 31.0], [-4.65, -0.91, 30.27], [-0.58, -7.21, 28.76], [-4.69, -0.96, 28.08], [1.53, -7.66, 27.82], [-3.29, -4.88, 37.93], [-2.61, -6.87, 36.98], [-1.24, -5.29, 36.29], [-2.61, -6.87, 34.79], [-1.24, -5.29, 34.0], [-3.29, -4.89, 33.24], [-1.26, -5.29, 31.75], [-3.33, -4.91, 30.99], [-2.62, -6.87, 30.13], [-3.31, -4.95, 28.8], [-2.67, -6.9, 27.87], [-1.22, -5.28, 27.47], [-6.03, -2.51, 37.93], [-5.35, -4.49, 36.98], [-3.98, -2.92, 36.29], [-5.35, -4.5, 34.79], [-3.98, -2.92, 34.0], [-6.03, -2.52, 33.24], [-3.99, -2.93, 31.78], [-6.02, -2.49, 31.02], [-5.39, -4.49, 30.2], [-6.04, -2.49, 28.74], [-5.35, -4.51, 27.99], [-4.0, -2.92, 27.53], [0.13, -3.7, 37.93], [0.82, -5.68, 36.98], [2.18, -4.1, 36.29], [0.82, -5.68, 34.79], [2.19, -4.11, 34.0], [0.13, -3.71, 33.24], [2.19, -4.11, 31.74], [0.12, -3.72, 31.03], [0.84, -5.69, 30.14], [0.08, -3.73, 28.79], [0.83, -5.66, 27.88], [2.18, -4.11, 28.48]], "largest_force_eV_per_A": 0.138}, "notes_on_the_results": {"warnings": ["AlF₃'s bare levels, and so the dipole, are those of its partly filled plane, and may be far from a real surface's. So may the line-up, where the crystals hardly bond.", "The joined cell has rearranged, moving an atom of F in AlF₃ by 1.4 Å and an atom of H in YH₂ by 1.3 Å, and another search could end elsewhere.", "Alone, the slab of AlF₃ has rearranged, moving an atom of F by 1.5 Å. Its bare levels are that slab's, and the work is measured against it."]}, "run_times": ["structure search with the learned potential PET-MAD and D3 (228 atoms): 1,140 s on 16 vCPUs (AMD EPYC).", "r²SCAN+rVV10 potentials and edges of a bulk crystal in our DFT code (8 atoms): 9 s on 16 vCPUs (AMD EPYC).", "HSE06 band edges of a bulk crystal in our DFT code (8 atoms): 10 s on 16 vCPUs (Intel Xeon).", "r²SCAN+rVV10 relaxation of a slab in our DFT code, 5 runs (84 to 228 atoms): 58 to 1,583 s each on 16 vCPUs (AMD EPYC, Intel Xeon).", "r²SCAN+rVV10 single point of a slab in our DFT code, 5 runs (84 to 228 atoms): 24 to 510 s each on 16 vCPUs (AMD EPYC, Intel Xeon)."]}